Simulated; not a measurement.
{"property": "local vibrational modes of a defect", "host": "monoclinic HfO₂", "formula": "HfO2", "defect": "an interstitial N", "symbol": "N_i", "charge": "+3", "space_group_of_the_host": "P2_1/c", "series": ["Local modes of an interstitial atom in monoclinic HfO₂", "Local modes of N_i in monoclinic HfO₂, by charge", "Local modes of N_i(+3) across hosts"], "method": "Every value is calculated by DFT, and not measured, in the plane-wave PAW program VASP 6.6.1, and is in the meta-GGA r²SCAN unless it's under another method's name. The cell has 96 sites, on the lattice of r²SCAN in our DFT code, with one mean-value k-point, a cutoff of 500 eV and the PAW files Hf_sv_GW, N_GW_new and O_GW_new. Its charge has a uniform background, and its forces no correction for that. Each run began with a rough one in PBEsol, from neutral atoms, whose mismatch in charge can set off a BRMIX warning there. The form and spin that it starts from were the lowest at this charge in HSE06, in a search of many sites, shapes and spins in our DFT code, on an earlier build, in which this charge is stable for some Fermi levels. That leaves out states whose carrier spreads into the host's bands. Such a search misses a lower form in about 4% of cases. r²SCAN relaxed that start, and moved the light atom (N#1) by ±0.02 Å along three axes. The other force constants began as the perfect supercell's in r²SCAN, with guessed springs for new bonds. Those that a local mode needs were then calculated, by further moves along it, until at least 95% of it lay along calculated moves. That analysis is by our own code. To compare methods, the screened hybrid HSE06 and the GGAs PBEsol and RPBE were each set to relax the defect in that cell, and to move it there along the highest of those modes, up to three (only the highest of a degenerate set), allowing for a small change in their shape. All keep that one lattice. Each method's own would change its values. There is no dispersion term, spin–orbit coupling, temperature or zero-point expansion of the lattice.", "lab_check": "For modes of heavier atoms, r²SCAN passed a check against 45 measured lines in semiconductors, with none in an oxide. It found no mode for one. Its harmonic values of the rest were 2.0% off on average and 9% at worst, and its changes between defects in one host were 8% off, with the right sign in 269 of the 270 that were over 3%. HSE06 was about 2% off, and PBEsol and RPBE 3 to 4% too low. Over both H and heavier atoms, 45 isotope shifts were 4.6% off. Most of the measured lines were read in abstracts, reviews and tables, and no mode in a gap of the host's bands was among them.", "known_error": "In 95 defects in oxides, nitrides and other crystals with wide gaps, a cell of about twice this size changed local modes by 0.5% on average and 2.6% at most, but for one that relaxed otherwise. A 2×2×2 k-mesh changed those of about 120 defects by 0.2% on average and 3% at most. Harder PAW files at 950 eV changed 115 defects' modes by 0.5% on average and 7% at most. Moving every atom changed three defects' by at most 0.2%. A mode near a band's edge can count as local in one cell and not in another, and one can be missed if it's weakly localised, above all in a gap, or if it lies mostly on a displaced neighbour. Under 1,000 cm⁻¹ HSE06's values, which come from its forces, are now and then rough. ", "definitions": "A local mode here lies outside the perfect crystal's phonon bands (over 1% above their top, or in a gap and 2.5% clear of them), and has at least 30% of its kinetic energy on the light atoms and their neighbours. The defect's other atoms may have modes of their own, which are given apart, and only where they were calculated and lie over 2% above the bands. The point group is that of the atoms within about 3 Å of the defect, to 0.05 Å. Modes that it makes degenerate are given as one, at their mean, since the cell's shape and its k-points can split them, and can lower the point group too. Wavenumbers are harmonic unless they're called anharmonic, and are for each element's commonest isotope. Whether a mode shows in infrared absorption or Raman scattering isn't calculated. A light atom's force constants and own wavenumbers are with every other atom held, along its three principal axes, and aren't lines of a spectrum. Its quartiles are those of the wavenumbers among which its kinetic energy along that axis is shared once all atoms move. Inside the host's bands these are rough, since they rest mostly on the perfect crystal's force constants, and are no sharp lines. A small v is a vacancy.", "structure_in_r²SCAN": {"shape": "One N lies between the sites, with 2 O at 1.26 to 1.28 Å and 2 Hf at 2.46 to 2.67 Å.", "point_group": "C1", "atoms_Å": {"N#1": "0.000 0.000 0.000", "O#2": "0.295 -0.875 -0.862", "O#3": "0.653 1.081 -0.223", "Hf#4": "-1.306 -0.397 2.045", "Hf#5": "2.411 0.005 -1.150"}, "largest_force_left_eV/Å": 0.008}, "electrons_in_r²SCAN": {"net_spin_μB": 0, "least_gap_within_one_spin_at_the_k_point_eV": 1.15, "energies_of_other_net_spins_above_it_unrelaxed_eV": {"2 μB": 1.58}}, "top_of_the_host's_phonon_bands_in_r²SCAN": "820 cm⁻¹, from the force constants of a perfect cell of 144 sites. Those lack the long-range field of the longest longitudinal optical waves, which may lie higher, or in a gap. Without that field a gap among the optical bands can also close, and a mode in it then isn't listed.", "local_modes": [{"r²SCAN_wavenumber_cm⁻¹": 1267, "degeneracy": 1, "lies": "54% above the host's phonon bands", "motion": "It mainly stretches O#2–N#1.", "shares_of_its_kinetic_energy": {"N#1": 0.58, "O#2": 0.38, "O#3": 0.04}, "moves_for_a_longest_of_1": {"N#1": "-0.48 0.41 0.77", "O#2": "0.23 -0.48 -0.53", "O#3": "0.16 0.13 -0.11"}, "changes_of_bonds_with_those_moves": {"N#1–O#2": 1.67, "N#1–O#3": 0.24, "N#1–Hf#4": -0.84, "N#1–Hf#5": 0.77}, "isotopes_in_r²SCAN": [{"change": "¹⁵N in place of ¹⁴N at N#1", "wavenumber_cm⁻¹": 1242, "shift_cm⁻¹": -24.6}, {"change": "¹⁸O in place of ¹⁶O at O#2", "wavenumber_cm⁻¹": 1241, "shift_cm⁻¹": -26.0}], "by_method_cm⁻¹": {"r²SCAN": 1267, "HSE06": 1408, "PBEsol": 1244, "RPBE": 1222}, "methods'_range_as_%_of_their_mean": 14.5}, {"r²SCAN_wavenumber_cm⁻¹": 1179, "degeneracy": 1, "lies": "44% above the host's phonon bands", "motion": "It mainly stretches O#3–N#1.", "shares_of_its_kinetic_energy": {"N#1": 0.63, "O#3": 0.33, "O#2": 0.03}, "moves_for_a_longest_of_1": {"N#1": "-0.48 -0.87 0.11", "O#2": "0.04 0.17 0.06", "O#3": "0.38 0.54 -0.16"}, "changes_of_bonds_with_those_moves": {"N#1–O#2": -0.57, "N#1–O#3": 1.67, "N#1–Hf#4": -0.49, "N#1–Hf#5": 0.49}, "isotopes_in_r²SCAN": [{"change": "¹⁵N in place of ¹⁴N at N#1", "wavenumber_cm⁻¹": 1154, "shift_cm⁻¹": -24.9}, {"change": "¹⁸O in place of ¹⁶O at O#3", "wavenumber_cm⁻¹": 1157, "shift_cm⁻¹": -21.8}], "by_method_cm⁻¹": {"r²SCAN": 1179, "HSE06": 1330, "PBEsol": 1161, "RPBE": 1122}, "methods'_range_as_%_of_their_mean": 17.4}, {"r²SCAN_wavenumber_cm⁻¹": 882, "degeneracy": 1, "lies": "8% above the host's phonon bands", "shares_of_its_kinetic_energy": {"O#2": 0.45, "O#3": 0.42, "N#1": 0.1}, "moves_for_a_longest_of_1": {"N#1": "0.33 0.01 -0.40", "O#2": "-0.39 -0.92 -0.02", "O#3": "-0.02 0.82 0.51"}, "changes_of_bonds_with_those_moves": {"N#1–O#2": 0.22, "N#1–O#3": 0.35, "N#1–Hf#4": 0.51, "N#1–Hf#5": -0.47}, "isotopes_in_r²SCAN": [{"change": "¹⁵N in place of ¹⁴N at N#1", "wavenumber_cm⁻¹": 879, "shift_cm⁻¹": -3.3}], "by_method_cm⁻¹": {"r²SCAN": 882, "HSE06": 914, "PBEsol": 857, "RPBE": 852}, "methods'_range_as_%_of_their_mean": 7.1}], "light_atoms_in_r²SCAN": [{"atom": "N#1", "neighbours_Å": {"O#2": 1.263, "O#3": 1.283, "Hf#4": 2.459, "Hf#5": 2.671}, "principal_axes": [{"axis": "-0.52 0.40 0.75", "force_constant_eV/Å²": 53.3, "own_wavenumber_cm⁻¹": 1018, "quartiles_cm⁻¹": [360, 1270, 1270]}, {"axis": "0.49 0.87 -0.12", "force_constant_eV/Å²": 47.6, "own_wavenumber_cm⁻¹": 961, "quartiles_cm⁻¹": [330, 1180, 1180]}, {"axis": "0.70 -0.30 0.64", "force_constant_eV/Å²": 11.2, "own_wavenumber_cm⁻¹": 467, "quartiles_cm⁻¹": [300, 490, 550]}]}], "bonds_by_method_Å": {"mean from N#1 to O#2 and O#3": {"r²SCAN": 1.273, "HSE06": 1.25, "PBEsol": 1.28, "RPBE": 1.289}}, "host_crystal": {"primitive_cell_Å": ["5.1136 0.0000 -0.0068", "0.0000 5.1816 0.0000", "-0.8647 0.0000 5.2237"], "supercell_matrices": {"96 sites": [[0, 0, -2], [2, 0, 1], [-1, -2, 0]]}}, "run_times": ["r²SCAN relaxation, force constants and local modes, in VASP, in the small cell (97 atoms): 5,351 s on 16 vCPUs (AMD EPYC).", "HSE06 relaxation and displacements, in VASP, in the small cell (97 atoms): 7,864 s on 32 vCPUs (AMD EPYC).", "PBEsol relaxation and displacements, in VASP, in the small cell (97 atoms): 771 s on 16 vCPUs (Intel Xeon).", "RPBE relaxation and displacements, in VASP, in the small cell (97 atoms): 1,123 s on 16 vCPUs (AMD EPYC).", "r²SCAN single point at another spin, in VASP, in the small cell (97 atoms): 232 s on 32 vCPUs (AMD EPYC)."]}